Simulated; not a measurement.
{"property": "segregation of a dopant, solute or vacancy to a planar fault", "host": "Ta", "host_structure": "bcc", "fault": "coherent twin boundary on (1 1 2)", "guest": "Os on a site of Ta", "series": ["Guests on sites of Ta at the coherent twin boundary on (1 1 2) in bcc Ta"], "definition": "A segregation energy is that of the cell with the guest at a site, less that with it at the reference, 8.8 Å from the fault's middle. A negative one means that the fault binds the guest. The crystal is mirrored across the boundary. As the clean fault relaxed, its two sides moved 0.5 Å sideways from the ideal structure's.", "method": "r²SCAN, with plane waves and PAW, in a fixed periodic cell of 156 sites, in which the faults lie 18 Å apart and the guest 9.3 Å from its images. The learned potential PET-MAD, which knows no charge, relaxed 15 starts, with the guest or its neighbours pushed off each site. r²SCAN relaxed every atom, from each ideal site, keeping each start's symmetry, with each grain's centre held sideways. The plane waves faded out smoothly about a cutoff of 540 eV, with Gaussian smearing of 0.2 eV, and energies are taken to zero width. It was relaxed on 4×4×1 k-points, and its energy is on 7×6×2 (generalised). The DFT code's search for lower electronic states ran on each final structure, on the coarser mesh, and included magnetic ones. PBEsol and RPBE repeated the main sites as single points on r²SCAN's structures, at 330 and 330 eV. The structures were scaled by 0.993 for PBEsol and 1.010 for RPBE, which brings the pure host to that functional's own volume. There is no spin–orbit coupling, and no vibration or temperature. Neighbours are listed out to 3.49 Å, or to 1.22 times the nearest one's distance if that is more.", "known_errors": "These segregation energies haven't been checked against measurements. Wider or longer cells, or denser k-meshes, moved the energies of ten substitutional solutes in nonmagnetic elemental metals by 0.005 eV (5%) on average, and at most by 0.02. Larger cells weren't tried in compounds. A search with three times the starts and no symmetry changed one of 13 cases drawn at random, none of them an interstitial, by over 0.01 eV. That was Ni in TiN, by 0.06, which can leave its site in several directions. A metal's expansion is an estimate, corrected by the finer mesh's stress and a guessed stiffness, and can differ by 0.05 Å from its relaxed structure's.", "segregation_energy_on_the_site_nearest_the_fault's_middle_eV": {"r2SCAN": 0.333, "PBEsol": 0.263, "RPBE": 0.284}, "agreement": "The methods agree on the sign. They span 0.07, or 24% of their mean size.", "lowest_site_near_the_fault": {"height_ang": -3.38, "segregation_energy_eV": {"r2SCAN": 0.116, "PBEsol": 0.102, "RPBE": 0.105}}, "sites": [{"height_ang": -0.67, "segregation_energy_eV": {"r2SCAN": 0.333, "PBEsol": 0.263, "RPBE": 0.284}, "r2SCAN": {"without_the_guest": {"neighbours_ang": "1 Ta at 2.810, 2 Ta at 2.856, 2 Ta at 2.862, 1 Ta at 2.909, 4 Ta at 3.054, 1 Ta at 3.258, 2 Ta at 3.385", "bader_charge_e": 0.02}, "neighbours_ang": "1 Ta at 2.730, 1 Ta at 2.771, 2 Ta at 2.776, 1 Ta at 2.783, 1 Ta at 2.788, 2 Ta at 3.055, 2 Ta at 3.103, 1 Ta at 3.240, 2 Ta at 3.370", "move_off_the_site_ang": 0.08, "bader_charge_e": -1.83, "segregation_on_the_coarser_mesh_eV": 0.35}}, {"height_ang": -2.08, "segregation_energy_eV": {"r2SCAN": 0.131, "PBEsol": 0.12, "RPBE": 0.107}, "r2SCAN": {"without_the_guest": {"neighbours_ang": "1 Ta at 2.810, 1 Ta at 2.824, 2 Ta at 2.843, 2 Ta at 2.856, 2 Ta at 2.862, 1 Ta at 3.281, 2 Ta at 3.289, 2 Ta at 3.385", "bader_charge_e": -0.04}, "neighbours_ang": "1 Ta at 2.752, 1 Ta at 2.763, 1 Ta at 2.786, 2 Ta at 2.791, 1 Ta at 2.803, 2 Ta at 2.808, 1 Ta at 3.301, 2 Ta at 3.312, 2 Ta at 3.407", "move_off_the_site_ang": 0.01, "bader_charge_e": -1.89, "segregation_on_the_coarser_mesh_eV": 0.14}}, {"height_ang": -3.38, "segregation_energy_eV": {"r2SCAN": 0.116, "PBEsol": 0.102, "RPBE": 0.105}, "r2SCAN": {"without_the_guest": {"neighbours_ang": "2 Ta at 2.843, 3 Ta at 2.862, 2 Ta at 2.868, 1 Ta at 2.909, 1 Ta at 3.258, 2 Ta at 3.289, 2 Ta at 3.301, 1 Ta at 3.318", "bader_charge_e": 0.02}, "neighbours_ang": "1 Ta at 2.770, 2 Ta at 2.796, 1 Ta at 2.802, 2 Ta at 2.807, 1 Ta at 2.812, 1 Ta at 2.840, 1 Ta at 3.286, 2 Ta at 3.315, 3 Ta at 3.324", "move_off_the_site_ang": 0.02, "bader_charge_e": -1.87, "segregation_on_the_coarser_mesh_eV": 0.124}}, {"height_ang": -7.44, "segregation_energy_eV": {"r2SCAN": -0.005}, "r2SCAN": {"without_the_guest": {"neighbours_ang": "7 Ta at 2.862, 1 Ta at 2.866, 3 Ta at 3.302, 3 Ta at 3.309", "bader_charge_e": 0.0}, "neighbours_ang": "1 Ta at 2.788, 2 Ta at 2.796, 4 Ta at 2.800, 1 Ta at 2.805, 1 Ta at 3.318, 1 Ta at 3.324, 4 Ta at 3.337", "move_off_the_site_ang": 0.0, "bader_charge_e": -1.89, "segregation_on_the_coarser_mesh_eV": -0.003}}, {"height_ang": -8.79, "role": "the reference", "stands_at_eV": 0.0, "r2SCAN": {"without_the_guest": {"neighbours_ang": "8 Ta at 2.862, 6 Ta at 3.307", "bader_charge_e": 0.0}, "neighbours_ang": "2 Ta at 2.792, 6 Ta at 2.801, 2 Ta at 3.321, 4 Ta at 3.339", "move_off_the_site_ang": 0.0, "bader_charge_e": -1.89}}], "relaxation_volume_at_the_reference_from_the_cell's_pressure_r2SCAN_ang3": -5.4, "clean_fault_r2SCAN": {"energy_mJ_per_m2": 255, "expansion_along_the_normal_ang": 0.04, "volume_for_each_site_ang3": 18.09}, "perfect_crystal_r2SCAN": {"space_group": "Im-3m (229)", "unstrained_cell_to_which_the_indices_refer": {"a_ang": 3.305, "b_ang": 3.305, "c_ang": 3.305, "alpha": 90.0, "beta": 90.0, "gamma": 90.0}, "bulk_modulus_at_fixed_shape_and_sites_GPa": 200}, "structures_r2SCAN": {"about": "The atoms are those nearest the guest, in Å from it, with z along the fault's normal.", "cell_ang": [[0.0, -9.348, 0.0], [8.587, 4.674, 0.0], [0.0, 0.0, 35.15]], "at_a_height_of_-0.67_ang": ["Os 0.000 0.000 0.000", "Ta -2.729 0.000 0.073", "Ta -1.005 0.000 -2.582", "Ta 0.862 -2.300 -1.294", "Ta 0.862 2.300 -1.294", "Ta 2.782 0.000 0.066", "Ta -0.524 0.000 2.738", "Ta -1.388 2.337 1.396", "Ta -1.388 -2.337 1.396", "Ta 1.465 -2.332 1.430", "Ta 1.465 2.332 1.430", "Ta 1.863 0.000 -2.651", "Ta -1.990 2.369 -1.336", "Ta -1.990 -2.369 -1.336", "Ta 2.329 0.000 2.843", "Ta -3.385 0.000 2.803", "Ta 3.734 -2.322 -1.308", "Ta 3.734 2.322 -1.308", "Ta -0.050 -2.335 -3.961", "Ta -0.050 2.335 -3.961", "Ta 0.035 4.674 0.095", "Ta -3.878 0.000 -2.612", "Ta 0.409 -2.330 4.107", "Ta 0.409 2.330 4.107", "Ta -4.254 2.341 1.418", "Ta -4.254 -2.341 1.418"], "at_the_reference": ["Os 0.000 0.000 0.000", "Ta 0.941 0.000 2.629", "Ta -0.941 0.000 -2.629", "Ta 0.929 -2.290 -1.317", "Ta -0.929 2.290 1.317", "Ta 0.929 2.290 -1.317", "Ta -0.929 -2.290 1.317", "Ta 2.803 0.000 -0.004", "Ta -2.803 0.000 0.004", "Ta 1.911 0.000 -2.716", "Ta -1.911 0.000 2.716", "Ta 1.933 -2.362 1.353", "Ta -1.933 2.362 -1.353", "Ta 1.933 2.362 1.353", "Ta -1.933 -2.362 -1.353", "Ta 0.003 -2.333 4.023", "Ta -0.003 -2.333 -4.023", "Ta 0.003 2.333 4.023", "Ta -0.003 2.333 -4.023", "Ta -3.800 2.338 1.340", "Ta 3.800 -2.338 -1.340", "Ta -3.800 -2.338 1.340", "Ta 3.800 2.338 -1.340", "Ta 3.814 0.000 2.681", "Ta -3.814 0.000 -2.681", "Ta 0.000 -4.674 0.000"]}, "run_times": ["r²SCAN relaxation of the perfect crystal, in the DFT code (1 atoms): 18 s on 8 vCPUs (AMD EPYC).", "a search of a boundary's structures on the learned potential PET-MAD (26 atoms): 58 s on 16 vCPUs (AMD EPYC).", "r²SCAN relaxation of a fault, with single points of it and of the perfect crystal, in the DFT code, in which at least one calculation stopped for want of memory (26 atoms): 2,275 s on 16 vCPUs (AMD EPYC).", "a search of a guest's sites and forms on the learned potential PET-MAD (156 atoms): 29 s on 16 vCPUs (Intel Xeon).", "r²SCAN runs of the wide cell without a guest, in the DFT code, 2 runs (156 atoms): 371 to 1,662 s each on 16 vCPUs (AMD EPYC).", "r²SCAN relaxation and single point of a guest at one site, in the DFT code, 5 runs (156 atoms): 3,669 to 10,346 s each on 32 vCPUs (AMD EPYC, Intel Xeon).", "PBEsol search for the perfect crystal's volume, in the DFT code (1 atoms): 7 s on 8 vCPUs (AMD EPYC).", "PBEsol single points on r²SCAN's structures, in the DFT code, 4 runs (156 atoms): 1,293 to 2,773 s each on 16 vCPUs (Intel Xeon, Intel Xeon 6975P-C, Intel Xeon Platinum 8488C).", "RPBE search for the perfect crystal's volume, in the DFT code (1 atoms): 6 s on 8 vCPUs (AMD EPYC).", "RPBE single points on r²SCAN's structures, in the DFT code, 4 runs (156 atoms): 2,094 to 3,203 s each on 16 vCPUs (AMD EPYC 9755, Intel Xeon, Intel Xeon 6975P-C)."]}